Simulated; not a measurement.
{"reaction": "Cu(acac)2 + O → Cu(CH3C(O)CHC(CH2)O)(acac) + OH", "what": "Abstraction in the gas: O takes H from C.", "abbreviations": {"acac": "acetylacetonate, C5H7O2"}, "about": "One reaction of two uncharged molecules in the gas. The first is a precursor for atomic layer or chemical vapour deposition, a fragment of one or the product of its earlier exchanges, and the other a co-reactant, etchant, by-product or radical that it may meet. Such reactions run where doses overlap, and are only analogues of those on a surface. The reaction was listed by rule, so the same pair may react faster in another way, and its molecules may never have been made. Each is taken as a monomer, though some, such as BH3 and many of Al's, dimerise. Formulas show which atoms are joined, and no multiple bonds.", "method": {"program": "PySCF 2.15.1, in Gaussian basis sets with density fitting. Elements beyond Kr have scalar-relativistic core potentials, and lighter ones no relativity.", "search": "The learned potential OrbMol-v2 searched each molecule's shapes, conformers and spins. It sought the path from random guesses with the bonds half made, and by drawing the free molecules together, and followed each saddle down on both sides. Isomers of one complex are taken to interconvert freely.", "structures": "The lowest few forms of each molecule and the lowest path's saddles were relaxed in ωB97X-D3(BJ), in def2-TZVP with def2-SVP on C and H. So were that path's intermediates, and the reactants' complex and the deepest one where the potential binds them by over 34 kJ/mol, in one whole spin. That functional also gave the harmonic vibrations (by finite differences), the dipoles, the Mayer bond orders and the Hirshfeld charges, whose free atoms are spherical, spin-restricted Hartree–Fock ones.", "energies": "Single points on those structures in def2-TZVPD, with no counterpoise correction. ωB97M-V is the main method, and each molecule has the spin that is lowest in it. Open shells are unrestricted, and so is a singlet saddle, pair's complex or molecule with a partly filled d shell, where ωB97X-D3(BJ) finds that lower. Those states were tested for stability only in that functional, from which the others start. The d⁰ molecules of Cr, Ru and Os were tested too, unless a doubt says otherwise, but are taken as open shells only where all four functionals prefer that by 8 kJ/mol or more, since exact exchange favours it. Other singlet molecules are restricted and untested. r²SCAN has no exact exchange, and usually puts barriers too low. Spin–orbit coupling is left out, but for the levels of free O, OH and halogen atoms, which are from separate first-order PBE0 runs in our DFT code.", "thermal_terms": "Ideal gases at 1 bar, of rigid rotors with unscaled harmonic vibrations, each in one conformer. The entropy of modes under about 100 cm⁻¹ is damped by Grimme's formula. All the methods share these terms.", "rates": "Transition-state theory from the free reactants over each saddle, with Eckart's tunnelling. That is in series with their meeting, as hard spheres 5 Å across, and with the products' parting, by detailed balance with such a meeting (or for a single product, with its falling apart at kT/h). They're forward rates, in the limit of high pressure, with any complex in a steady state. An error of 10 kJ/mol changes one eightfold at 300 °C. The shared entropies' error can be tenfold too, and isn't in the spread."}, "known_errors": ["Against measurements on small molecules, ωB97M-V missed three of our five marks. Its reaction enthalpies are off by 7 kJ/mol on average (8%) in 27 cases with no transition metal, which passed, and by 20 (24%) in 14 with one, which missed. Its 16 rates of abstraction are off threefold on average, which passed. Its 12 other rates are off twentyfold, and their changes between like cases by 106%, which missed. The worst are its only two of transition metals: Ti(NMe2)4 with NH3 is ten million times too slow, for no known reason, and Fe(CO)4 with H2, which changes spin, 20,000 times too fast. Its 20 activation energies are off by 7 kJ/mol (42%), which missed. In that order CCSD(T), which lacks that Ti case, is off by 6%, 16%, elevenfold, eightfold and 21%. Four more cases have no calculated rate. Nearly all the rates are of silanes and germanes, and none is of Mo, W, Ru, Rh or Ir, nor of an exchange between centres, a silylation, an addition to an oxo or a transfer of O.", "In 47 random cases with a rate, most of them small, a separate search from other random starts gave one over ten times higher in 1 (2%), by 300,000 times, and over ten times lower in 2.", "DFT refines only the potential's lowest saddle for a stage, unless that fails. "], "molecules": {"Cu(acac)2": {"spin": "doublet", "reacting_bonds": ["C–H 1.10 Å, order 0.95"], "charges_e": ["Cu +0.65", "C -0.11"], "dipole_D": 0.0, "symmetry_number": 4}, "O": {"spin": "triplet", "dipole_D": 0.0, "symmetry_number": 1}, "Cu(CH3C(O)CHC(CH2)O)(acac)": {"spin": "triplet", "other_spins_over_it_kJ_mol": {"singlet, as one determinant that mixes spins (⟨S²⟩ is 1.02 in ωB97M-V), so the pure spin's gap can be twice this": {"ωB97M-V": 1.7, "PW6B95-D3(BJ)": 2.4, "PBE0-D3(BJ)": 1.9, "r²SCAN-D4": 2.9}}, "charges_e": ["Cu +0.65"], "dipole_D": 0.5, "symmetry_number": 1}, "OH": {"spin": "doublet", "reacting_bonds": ["O–H 0.98 Å, order 0.99"], "charges_e": ["O -0.17"], "dipole_D": 1.75, "symmetry_number": 1}}, "reaction_enthalpy_at_298_K_kJ_mol": {"ωB97M-V": -33.8, "PW6B95-D3(BJ)": -37.9, "PBE0-D3(BJ)": -42.5, "r²SCAN-D4": -62.5, "range": "28.7 kJ/mol, 65% of their mean size", "signs": "agree"}, "of_which_zero_point_kJ_mol": -12.7, "reaction_entropy_at_298_K_J_mol_K": 28.5, "ωB97M-V_reaction_free_energy_at_1_bar_kJ_mol": {"100 °C": -44.7, "200 °C": -48.1, "300 °C": -51.6, "400 °C": -55.2}, "paths": [{"whole_spin": "doublet", "tries": 336, "path": "The lowest found. A lower one may exist.", "stages": [{"saddle_between": "the reactants' complex and the products' complex, by descents on the potential, whose saddle is like this one", "imaginary_mode_cm-1": "1836i", "enthalpy_over_the_free_reactants_at_298_K_kJ_mol": {"ωB97M-V": 106.6, "PW6B95-D3(BJ)": 88.8, "PBE0-D3(BJ)": 81.4, "r²SCAN-D4": -5.9, "range": "112.5 kJ/mol, 159% of their mean size", "signs": "differ"}, "of_which_zero_point_kJ_mol": -10.0, "entropy_at_298_K_J_mol_K": -149.2, "parting": ["C–H 1.28 Å, order 0.58"], "forming": ["O–H 1.26 Å, order 0.40"], "other_bonds_between_the_two": ["Cu–O 1.80 Å, order 0.93"], "charge_on_the_first_reactants_atoms_e": 0.3, "spin_on_them": 0.32, "structure_Å": "Cu 0.00 0.00 0.00; C -3.90 0.87 -1.03; H -4.36 0.81 -0.03; H -4.07 -0.09 -1.54; H -4.37 1.68 -1.60; C -2.42 1.08 -0.87; O -1.84 0.18 -0.17; C -1.79 2.18 -1.45; H -2.38 2.87 -2.04; C -0.43 2.47 -1.23; C 0.18 3.73 -1.77; H 0.66 4.28 -0.95; H -0.56 4.37 -2.27; H 0.97 3.45 -2.49; O 0.37 1.74 -0.56; C -0.30 -2.84 -1.52; H -0.50 -2.38 -0.35; H 0.10 -3.84 -1.33; H -1.27 -2.81 -2.03; C 0.67 -1.78 -1.92; O 0.26 -0.76 -2.45; C 2.05 -1.93 -1.40; H 2.65 -2.79 -1.70; C 2.48 -1.16 -0.36; C 3.83 -1.35 0.28; H 4.37 -0.39 0.29; H 3.70 -1.67 1.32; H 4.43 -2.09 -0.27; O 1.79 -0.20 0.24; O -0.27 -1.66 0.66"}]}, {"whole_spin": "quartet", "tries": 404, "path": "The lowest found. A lower one may exist.", "stages": [{"saddle_between": "the reactants' complex and the products' complex, by descents in DFT", "imaginary_mode_cm-1": "1584i", "enthalpy_over_the_free_reactants_at_298_K_kJ_mol": {"ωB97M-V": 18.7, "PW6B95-D3(BJ)": 6.2, "PBE0-D3(BJ)": -2.3, "r²SCAN-D4": -26.1, "range": "44.8 kJ/mol, 336% of their mean size", "signs": "differ"}, "of_which_zero_point_kJ_mol": -15.8, "entropy_at_298_K_J_mol_K": -110.7, "parting": ["C–H 1.27 Å, order 0.59"], "forming": ["O–H 1.25 Å, order 0.46"], "charge_on_the_first_reactants_atoms_e": 0.13, "spin_on_them": 1.52}], "lowest_complexes_found": [{"what": "the products' complex", "enthalpy_over_the_free_reactants_at_298_K_kJ_mol": {"ωB97M-V": -68.6, "PW6B95-D3(BJ)": -71.5, "PBE0-D3(BJ)": -77.6, "r²SCAN-D4": -98.3, "range": "29.7 kJ/mol, 38% of their mean size", "signs": "agree"}, "entropy_at_298_K_J_mol_K": -93.1, "parting": ["C–H 3.60 Å, order 0.00"], "forming": ["O–H 0.99 Å, order 0.95"], "charge_on_the_first_reactants_atoms_e": 0.22, "spin_on_them": 2.05}]}], "rates": {"whole_spin": "quartet", "°C": [100, 200, 300, 400], "log10_rate_constant_cm3_per_molecule_and_s": {"ωB97M-V": [-14.2, -13.7, -13.4, -13.1], "PW6B95-D3(BJ)": [-12.7, -12.5, -12.3, -12.2], "PBE0-D3(BJ)": [-12.0, -11.9, -11.9, -11.8], "r²SCAN-D4": [-9.3, -9.5, -9.7, -9.9], "range": [4.9, 4.2, 3.7, 3.2]}, "ωB97M-V_log10_chance_per_collision": [-5.0, -4.6, -4.2, -4.0], "ωB97M-V_limited_at_300_°C_by": "a saddle", "ωB97M-V_tunnelling_factor_at_the_highest_saddle": [4.6, 2.6, 2.0, 1.6]}, "run_times": ["search over shapes, conformers and spins, with the learned potential OrbMol-v2, 2 runs (28 to 29 atoms): 70 to 110 s each on 16 vCPUs (AMD EPYC, Intel Xeon).", "ωB97X-D3(BJ) relaxations and vibrations, and single points in four functionals, in PySCF, 2 runs (28 to 29 atoms): 5,651 to 11,018 s each on 16 vCPUs (AMD EPYC).", "ωB97X-D3(BJ) relaxations and vibrations, and single points in four functionals, in PySCF, 2 runs (1 to 2 atoms): 5 to 7 s each on 4 vCPUs (AMD EPYC).", "search over shapes, conformers and spins, with the learned potential OrbMol-v2 (2 atoms): 9 s on 4 vCPUs (Intel Xeon).", "search for a reaction's path, with the learned potential OrbMol-v2, 4 runs (30 atoms): 766 to 2,448 s each on 16 vCPUs (AMD EPYC, Intel Xeon).", "ωB97X-D3(BJ) saddle search and vibrations, and single points in four functionals, in PySCF, 2 runs (30 atoms): 16,605 to 37,197 s each on 16 vCPUs (AMD EPYC).", "ωB97X-D3(BJ) relaxation of a complex, its vibrations, and single points in four functionals, in PySCF, 2 runs (30 atoms): 16,412 to 20,812 s each on 16 vCPUs (AMD EPYC, Intel Xeon)."]}